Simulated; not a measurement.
{"series": "Adsorption of compounds of Hf on fluorinated monoclinic HfO₂(001), with 7.6 bridging F per nm², beyond DFT", "what_changes": "the ligands", "about": "These values are gathered from the members' own records, and the series may have further members that aren't given here. A pair of members is compared in the methods that have both. The methods disagree on it if two put it in opposite orders, each by more than any stated margin, and it's otherwise too close to tell if one is within that margin. Signs are counted likewise. A percentage is null where the mean size is within the margin. Agreement between methods doesn't show that they're right.", "quantities": [{"quantity": "adsorption energy, in eV", "methods_and_checks": ["Plane-wave PAW DFT, with one adsorbate in a periodic slab's cell. A learned potential proposed the poses, r²SCAN+rVV10 relaxed the best, and the other functionals took its lowest structure, which they relaxed again on metals and left as it was elsewhere, so another form may be lower in them. Each value is for the lowest structure found in which the adsorbate stays whole, counted from the clean slab and the free adsorbate, and is negative for binding. A member that reacted in every start, or in effect in its lowest structure, is missing. Reactions weren't searched for and no barrier was calculated, so a member with no remark on a lower product may be only metastable too. Members can also differ in their cell, as each one's coverage shows, and unlike surfaces in their slab's thickness and in how fully they're ended. The methods beyond DFT are single points on r²SCAN+rVV10's structures. The RPA takes the whole slab and PBEsol's orbitals, and rSE adds renormalised single excitations. A CCSD(T)-corrected value is RPA+rSE's on the slab, or failing that r²SCAN+rVV10's, plus CCSD(T)'s difference from it on a capped cluster."], "members": [{"member": "HfCl4", "note": "0.9 per nm²; Hf bonded to the surface's O at 2.06 Å; counted from a metastable form of the clean slab; in r²SCAN+rVV10 its class is unchecked against measurements; in RPA+rSE its class is unchecked against measurements", "RPA+rSE": -2.61, "RPA": -2.36, "r²SCAN+rVV10": -2.53, "rev-vdW-DF2": -2.06, "RPBE-D3": -1.71, "HSE06-D3": -2.67, "ωB97M-V": -2.69}, {"member": "Hf(NMe2)4", "note": "0.9 per nm²; Hf bonded to the surface's O at 2.16 Å; counted from a metastable form of the clean slab; in r²SCAN+rVV10 its class is unchecked against measurements; in RPA+rSE its class is unchecked against measurements", "RPA+rSE": -3.78, "RPA": -3.33, "r²SCAN+rVV10": -3.54, "rev-vdW-DF2": -2.82, "RPBE-D3": -2.67, "HSE06-D3": -3.55, "ωB97M-V": -3.87}], "agreement": {"margin": 0.05, "all methods": {"on_each_member's_sign": {"agree": 2, "disagree": 0}, "on_each_pair's_order": {"agree": 1, "disagree": 0}}, "RPA against RPA+rSE": {"on_each_member's_sign": {"agree": 2, "disagree": 0}, "on_each_pair's_order": {"agree": 1, "disagree": 0}, "mean_difference": 0.35, "mean_absolute_difference_as_percent_of_the_mean_size": 11.0, "mean_absolute_difference_in_changes_between_members_as_percent_of_their_mean_size": 17.1}, "r²SCAN+rVV10 against RPA+rSE": {"on_each_member's_sign": {"agree": 2, "disagree": 0}, "on_each_pair's_order": {"agree": 1, "disagree": 0}, "mean_difference": 0.16, "mean_absolute_difference_as_percent_of_the_mean_size": 5.0, "mean_absolute_difference_in_changes_between_members_as_percent_of_their_mean_size": 13.7}, "rev-vdW-DF2 against RPA+rSE": {"on_each_member's_sign": {"agree": 2, "disagree": 0}, "on_each_pair's_order": {"agree": 1, "disagree": 0}, "mean_difference": 0.755, "mean_absolute_difference_as_percent_of_the_mean_size": 23.6, "mean_absolute_difference_in_changes_between_members_as_percent_of_their_mean_size": 35.0}, "RPBE-D3 against RPA+rSE": {"on_each_member's_sign": {"agree": 2, "disagree": 0}, "on_each_pair's_order": {"agree": 1, "disagree": 0}, "mean_difference": 1.0, "mean_absolute_difference_as_percent_of_the_mean_size": 31.5, "mean_absolute_difference_in_changes_between_members_as_percent_of_their_mean_size": 17.9}, "HSE06-D3 against RPA+rSE": {"on_each_member's_sign": {"agree": 2, "disagree": 0}, "on_each_pair's_order": {"agree": 1, "disagree": 0}, "mean_difference": 0.085, "mean_absolute_difference_as_percent_of_the_mean_size": 4.5, "mean_absolute_difference_in_changes_between_members_as_percent_of_their_mean_size": 24.8}, "ωB97M-V against RPA+rSE": {"on_each_member's_sign": {"agree": 2, "disagree": 0}, "on_each_pair's_order": {"agree": 1, "disagree": 0}, "mean_difference": -0.085, "mean_absolute_difference_as_percent_of_the_mean_size": 2.7, "mean_absolute_difference_in_changes_between_members_as_percent_of_their_mean_size": 0.9}}}]}